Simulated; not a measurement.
{"formula": "Cu6GaGe", "space_group": "Pmm2", "property": "Bader charges", "method": {"name": "r²SCAN, with Bader's analysis of the density", "program": "our DFT code", "known_error": "In our tests on over 100 crystals, our DFT code's and VASP's mean charges of an element differed by 0.01 e in the median, and by about 0.3 e at most, in perchlorates, where our DFT code's match a calculation with all the electrons."}, "notes": ["A Bader charge is not an oxidation state: in a salt it's usually smaller, and in an alloy it also counts how the atoms share the space.", "Our own script averages the atoms' charges, and gives any maximum of the density on a bond between two like atoms of a non-metal or metalloid to those atoms.", "Electrons between the atoms, as in an electride, count as an atom's unless the density has a maximum there."], "caution": "The crystal's structure or ground state is in some doubt; see the notes after the results.", "values": {"mean_charges_e": {"Cu": -0.02, "Ga": 0.22, "Ge": -0.09}, "mean_basin_volumes_Å3": {"Cu": 11.7, "Ga": 12.9, "Ge": 14.7}}, "structure": {"cell": {"a": 4.177, "b": 5.202, "c": 4.509}, "sites": [["Cu", "1a", 0, 0, 0], ["Cu", "1d", 0.5, 0.5, 0.3314], ["Cu", "2g", 0, 0.249, 0.5004], ["Cu", "2h", 0.5, 0.2515, 0.8294], ["Ga", "1b", 0, 0.5, 0.9906], ["Ge", "1c", 0.5, 0, 0.334]], "relaxed_in": "r²SCAN", "starting_structure": "a guess, made by putting other elements into another crystal's structure, and relaxing or resizing it with learned potentials"}, "ground_state": {"method": "r²SCAN", "program": "our DFT code", "energy_above_hull_meV_per_atom": 12, "magnetic_order": "none"}, "notes_on_the_results": {"notes": ["The remaining notes are on the crystal's structure and ground state.", "Learned potentials relaxed some other structures of this formula and put them higher, and DFT didn't calculate them, so one may still be lower."]}, "run_times": {"this_property": ["Our DFT code, r²SCAN single point with Bader charges (8 atoms, 882 k-points): 52 s on 4 vCPUs (AMD EPYC)."]}}